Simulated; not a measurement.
{"formula": "ScMn4As2", "space_group": "P4_2/mnm", "property": "plasma frequency and Fermi velocity", "method": {"name": "r²SCAN", "program": "The DFT code and BoltzTraP2 26.3.1", "known_error": "In our tests on 28 metals, its plasma frequencies missed the measured ones by 13% in the median and were mostly too high, most of all in the magnets Fe and FeSn, at 1.7 and 2.6 times the measured."}, "notes": ["BoltzTraP2 interpolated the bands from 427 irreducible k-points. The sums over the Fermi surface are at 300 K, without spin–orbit coupling. The plasma frequency is Drude's, unscreened. All electrons are taken to have one mean free path λ, which isn't calculated. Correlations that make electrons heavier are left out.", "These are the figures of the magnetic order that is given, and can change much with that order.", "The remaining notes are on the crystal's structure and ground state.", "r²SCAN can give a metal moments that are too large, or that the real one lacks, and can choose the wrong order.", "r²SCAN's large moments on Mn made several metals' volumes over 5% too large in our tests."], "values": {"plasma_frequency_eV": 1.72, "rms_fermi_velocity_1e5_m_per_s": 2.02, "resistivity_times_mean_free_path_1e-16_ohm_m2": 36.5, "lowest_plasma_frequency_eV": 1.35, "highest_plasma_frequency_eV": 1.87, "resistivity_times_mean_free_path_along_best_axis_1e-16_ohm_m2": 30.9, "resistivity_times_mean_free_path_along_worst_axis_1e-16_ohm_m2": 57.3}, "structure": {"cell": {"a": 7.449, "c": 3.892}, "sites": [["Sc", "2a", 0, 0, 0], ["Mn", "8i", 0.1495, 0.5944, 0], ["As", "4f", 0.3012, 0.3012, 0]], "relaxed_in": "r²SCAN", "starting_structure": "a guess, made by putting other elements into another crystal's structure, and relaxing or resizing it with learned potentials"}, "ground_state": {"method": "r²SCAN", "program": "dft", "energy_above_hull_meV_per_atom": 105, "magnetic_order": "antiferromagnetic"}, "notes_on_the_results": {"notes": ["The plasma frequency is 1.87 eV in the ab plane and 1.35 along c, with a root mean square of 1.72. On their own k-mesh, these sums have 0.42 states per eV and atom at the Fermi level.", "The resistivity times λ is 30.9 × 10⁻¹⁶ Ω m² in the ab plane and 57.3 along c, with a harmonic mean of 36.5."]}, "run_times": {"this_property": ["r²SCAN single point with band energies, 5 runs (14 atoms, 400 k-points, spin-polarised): from 32 s (bands at 72 k-points) to 1.7 min (bands at 320 k-points) on 16 vCPUs, summing to 4.6 min.", "BoltzTraP2, band interpolation and Boltzmann transport, 3 runs (14 atoms, 14 bands): from 3 s (72 irreducible k-points) to 4 s (427 irreducible k-points) on 4 vCPUs (AMD EPYC), summing to 11 s.", "Together these used 75 vCPU-minutes."]}}